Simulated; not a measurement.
{"series": "Mo clusters on α-cristobalite SiO₂(101) with 4.9 F per nm²", "what_changes": "the number of atoms", "about": "These values are gathered from the members' own records, and the series may have further members that aren't given here. A pair of members is compared in the methods that have both. The methods disagree on it if two put it in opposite orders, each by more than any stated margin, and it's otherwise too close to tell if one is within that margin. Signs are counted likewise. A percentage is null where the mean size is within the margin. Agreement between methods doesn't show that they're right.", "quantities": [{"quantity": "heaped less flat, for the whole cluster (positive if flat is lower), in eV", "methods_and_checks": ["Slab DFT in our DFT code, on the lowest flat and heaped clusters that a search with learned potentials and DFT found. Each semilocal method relaxed those, and any hybrid's or VASP's values are single points. A positive binding is a gain. One that breaks or much stretches a bond of the slab counts as reacted, and is used only where no other was found, or where most clusters react. A cluster is heaped if an atom sits on top of others, or stands over 1.2 Å above one and clearly further from the slab, so an upright one counts. Any other is called flat, and can be tilted, puckered or even three-dimensional. Either may be a saddle. This method missed our own marks against measurements. In r²SCAN+rVV10, dimers' binding on metals had a median error of 47% (0.09 eV; always guessing the measured median gives 34%), too strong in 6 of 14, with the right sign in 10 of 11 changes over 0.1 eV. Lone atoms' binding, nearly all on metals, had a median error of 26% (0.53 eV; always guessing the measured median gives 15%), too strong in 21 of 26, with the right sign in 48 of 62 changes over 0.1 eV. Whether the flat cluster of six is the lower gave the observed wetting in 50 of 59 pairs, and wrongly said 'wets' in 9 and 'does not wet' in 0, while guessing that metals alone are wetted gets 50. No nitride, silica or passivated face was among these. The search can miss a form's lowest cluster, and the slab, its mesh or a sheet's cell can be too small. A search of twice the effort from another seed, on 25 random pairs whose surface mostly stays intact, ended over 0.1 eV lower for 8 of 129 structures and as much higher for 1 (by at most 1.2 eV, or 11% of that one's binding against free atoms). It found 6 forms that the first hadn't, and missed 3. With a denser mesh (and a metal one layer thicker) or a wider sheet, the binding per atom of 12 clusters of four against free atoms moved by at most 0.09 eV (2%). Heaped less flat moved by at most 0.11 eV (10% of its mean size), but for one case whose new search missed the lowest heap, by 2.0 eV."], "members": [{"member": "2 atoms", "note": "Its own record lists doubts.", "r²SCAN+rVV10": 0.12, "PBEsol": 0.08, "HSE06+D3(BJ)": 0.13}, {"member": "3 atoms", "note": "Its flat form's atoms differ in height by 1.1 Å, so that form isn't a level layer. A reacted structure lies 1.1 eV lower in r²SCAN+rVV10. Its own record lists doubts.", "r²SCAN+rVV10": 0.93, "PBEsol": 0.99, "rev-vdW-DF2": 0.79}, {"member": "4 atoms", "note": "Its flat form's atoms differ in height by 1.2 Å, so that form isn't a level layer. A reacted structure lies 0.6 eV lower in r²SCAN+rVV10. Its own record lists doubts.", "r²SCAN+rVV10": -0.49, "PBEsol": -0.18, "HSE06+D3(BJ)": -0.66}, {"member": "5 atoms", "note": "A reacted structure lies 0.8 eV lower in r²SCAN+rVV10. Its own record lists doubts.", "r²SCAN+rVV10": -3.45}, {"member": "6 atoms", "note": "Its flat form's atoms differ in height by 0.8 Å, so that form isn't a level layer. A reacted structure lies 0.8 eV lower in r²SCAN+rVV10. Its own record lists doubts.", "r²SCAN+rVV10": -3.11, "PBEsol": -3.42, "rev-vdW-DF2": -2.95, "HSE06+D3(BJ)": -2.84}], "agreement": {"margin": 0.05, "all methods": {"on_each_member's_sign": {"agree": 4, "disagree": 0}, "on_each_pair's_order": {"agree": 6, "disagree": 0}}, "PBEsol against r²SCAN+rVV10": {"on_each_member's_sign": {"agree": 4, "disagree": 0}, "on_each_pair's_order": {"agree": 6, "disagree": 0}, "mean_difference": 0.005, "mean_absolute_difference_as_percent_of_the_mean_size": 15.5, "mean_absolute_difference_in_changes_between_members_as_percent_of_their_mean_size": 15.4}, "HSE06+D3(BJ) against r²SCAN+rVV10": {"on_each_member's_sign": {"agree": 3, "disagree": 0}, "on_each_pair's_order": {"agree": 3, "disagree": 0}, "mean_difference": 0.0367, "mean_absolute_difference_as_percent_of_the_mean_size": 12.1, "mean_absolute_difference_in_changes_between_members_as_percent_of_their_mean_size": 13.6}, "rev-vdW-DF2 against r²SCAN+rVV10": {"on_each_member's_sign": {"agree": 2, "disagree": 0}, "on_each_pair's_order": {"agree": 1, "disagree": 0}, "mean_difference": 0.01, "mean_absolute_difference_as_percent_of_the_mean_size": 7.4, "mean_absolute_difference_in_changes_between_members_as_percent_of_their_mean_size": 7.4}}}, {"quantity": "binding of the last atom, against a lone adatom, in eV", "methods_and_checks": ["Slab DFT in our DFT code, on the lowest flat and heaped clusters that a search with learned potentials and DFT found. Each semilocal method relaxed those, and any hybrid's or VASP's values are single points. A positive binding is a gain. One that breaks or much stretches a bond of the slab counts as reacted, and is used only where no other was found, or where most clusters react. A cluster is heaped if an atom sits on top of others, or stands over 1.2 Å above one and clearly further from the slab, so an upright one counts. Any other is called flat, and can be tilted, puckered or even three-dimensional. Either may be a saddle. This method missed our own marks against measurements. In r²SCAN+rVV10, dimers' binding on metals had a median error of 47% (0.09 eV; always guessing the measured median gives 34%), too strong in 6 of 14, with the right sign in 10 of 11 changes over 0.1 eV. Lone atoms' binding, nearly all on metals, had a median error of 26% (0.53 eV; always guessing the measured median gives 15%), too strong in 21 of 26, with the right sign in 48 of 62 changes over 0.1 eV. Whether the flat cluster of six is the lower gave the observed wetting in 50 of 59 pairs, and wrongly said 'wets' in 9 and 'does not wet' in 0, while guessing that metals alone are wetted gets 50. No nitride, silica or passivated face was among these. The search can miss a form's lowest cluster, and the slab, its mesh or a sheet's cell can be too small. A search of twice the effort from another seed, on 25 random pairs whose surface mostly stays intact, ended over 0.1 eV lower for 8 of 129 structures and as much higher for 1 (by at most 1.2 eV, or 11% of that one's binding against free atoms). It found 6 forms that the first hadn't, and missed 3. With a denser mesh (and a metal one layer thicker) or a wider sheet, the binding per atom of 12 clusters of four against free atoms moved by at most 0.09 eV (2%). Heaped less flat moved by at most 0.11 eV (10% of its mean size), but for one case whose new search missed the lowest heap, by 2.0 eV."], "members": [{"member": "2 atoms", "note": "Its own record lists doubts.", "r²SCAN+rVV10": 2.55, "PBEsol": 4.65, "rev-vdW-DF2": 4.37, "HSE06+D3(BJ)": 2.28}, {"member": "3 atoms", "note": "Its flat form's atoms differ in height by 1.1 Å, so that form isn't a level layer. A reacted structure lies 1.1 eV lower in r²SCAN+rVV10. Its own record lists doubts.", "r²SCAN+rVV10": 2.44, "PBEsol": 3.93, "rev-vdW-DF2": 3.29}, {"member": "4 atoms", "note": "Its flat form's atoms differ in height by 1.2 Å, so that form isn't a level layer. A reacted structure lies 0.6 eV lower in r²SCAN+rVV10. Its own record lists doubts.", "r²SCAN+rVV10": 3.82, "PBEsol": 5.34, "rev-vdW-DF2": 4.94}, {"member": "5 atoms", "note": "A reacted structure lies 0.8 eV lower in r²SCAN+rVV10. Its own record lists doubts.", "r²SCAN+rVV10": 3.62, "PBEsol": 5.18, "rev-vdW-DF2": 4.68}, {"member": "6 atoms", "note": "Its flat form's atoms differ in height by 0.8 Å, so that form isn't a level layer. A reacted structure lies 0.8 eV lower in r²SCAN+rVV10. Its own record lists doubts.", "r²SCAN+rVV10": 4.07, "PBEsol": 5.48, "rev-vdW-DF2": 4.9}], "agreement": {"margin": 0.05, "all methods": {"on_each_member's_sign": {"agree": 5, "disagree": 0}, "on_each_pair's_order": {"agree": 9, "disagree": 0, "too_close_to_tell": 1}}, "PBEsol against r²SCAN+rVV10": {"on_each_member's_sign": {"agree": 5, "disagree": 0}, "on_each_pair's_order": {"agree": 10, "disagree": 0}, "mean_difference": 1.62, "mean_absolute_difference_as_percent_of_the_mean_size": 49.0, "mean_absolute_difference_in_changes_between_members_as_percent_of_their_mean_size": 32.0}, "rev-vdW-DF2 against r²SCAN+rVV10": {"on_each_member's_sign": {"agree": 5, "disagree": 0}, "on_each_pair's_order": {"agree": 9, "disagree": 0, "too_close_to_tell": 1}, "mean_difference": 1.14, "mean_absolute_difference_as_percent_of_the_mean_size": 34.4, "mean_absolute_difference_in_changes_between_members_as_percent_of_their_mean_size": 49.7}}}, {"quantity": "energy per atom over the bulk metal, in eV", "methods_and_checks": ["Slab DFT in our DFT code, on the lowest flat and heaped clusters that a search with learned potentials and DFT found. Each semilocal method relaxed those, and any hybrid's or VASP's values are single points. A positive binding is a gain. One that breaks or much stretches a bond of the slab counts as reacted, and is used only where no other was found, or where most clusters react. A cluster is heaped if an atom sits on top of others, or stands over 1.2 Å above one and clearly further from the slab, so an upright one counts. Any other is called flat, and can be tilted, puckered or even three-dimensional. Either may be a saddle. This method missed our own marks against measurements. In r²SCAN+rVV10, dimers' binding on metals had a median error of 47% (0.09 eV; always guessing the measured median gives 34%), too strong in 6 of 14, with the right sign in 10 of 11 changes over 0.1 eV. Lone atoms' binding, nearly all on metals, had a median error of 26% (0.53 eV; always guessing the measured median gives 15%), too strong in 21 of 26, with the right sign in 48 of 62 changes over 0.1 eV. Whether the flat cluster of six is the lower gave the observed wetting in 50 of 59 pairs, and wrongly said 'wets' in 9 and 'does not wet' in 0, while guessing that metals alone are wetted gets 50. No nitride, silica or passivated face was among these. The search can miss a form's lowest cluster, and the slab, its mesh or a sheet's cell can be too small. A search of twice the effort from another seed, on 25 random pairs whose surface mostly stays intact, ended over 0.1 eV lower for 8 of 129 structures and as much higher for 1 (by at most 1.2 eV, or 11% of that one's binding against free atoms). It found 6 forms that the first hadn't, and missed 3. With a denser mesh (and a metal one layer thicker) or a wider sheet, the binding per atom of 12 clusters of four against free atoms moved by at most 0.09 eV (2%). Heaped less flat moved by at most 0.11 eV (10% of its mean size), but for one case whose new search missed the lowest heap, by 2.0 eV."], "members": [{"member": "2 atoms", "note": "Its own record lists doubts.", "r²SCAN+rVV10": 4.5, "PBEsol": 4.74, "rev-vdW-DF2": 4.38}, {"member": "3 atoms", "note": "Its flat form's atoms differ in height by 1.1 Å, so that form isn't a level layer. A reacted structure lies 1.1 eV lower in r²SCAN+rVV10. Its own record lists doubts.", "r²SCAN+rVV10": 4.11, "PBEsol": 4.2, "rev-vdW-DF2": 4.01}, {"member": "4 atoms", "note": "Its flat form's atoms differ in height by 1.2 Å, so that form isn't a level layer. A reacted structure lies 0.6 eV lower in r²SCAN+rVV10. Its own record lists doubts.", "r²SCAN+rVV10": 3.58, "PBEsol": 3.58, "rev-vdW-DF2": 3.42}, {"member": "5 atoms", "note": "A reacted structure lies 0.8 eV lower in r²SCAN+rVV10. Its own record lists doubts.", "r²SCAN+rVV10": 3.29, "PBEsol": 3.24, "rev-vdW-DF2": 3.11}, {"member": "6 atoms", "note": "Its flat form's atoms differ in height by 0.8 Å, so that form isn't a level layer. A reacted structure lies 0.8 eV lower in r²SCAN+rVV10. Its own record lists doubts.", "r²SCAN+rVV10": 3.03, "PBEsol": 2.97, "rev-vdW-DF2": 2.87}], "agreement": {"margin": 0.04, "all methods": {"on_each_member's_sign": {"agree": 5, "disagree": 0}, "on_each_pair's_order": {"agree": 10, "disagree": 0}}, "PBEsol against r²SCAN+rVV10": {"on_each_member's_sign": {"agree": 5, "disagree": 0}, "on_each_pair's_order": {"agree": 10, "disagree": 0}, "mean_difference": 0.044, "mean_absolute_difference_as_percent_of_the_mean_size": 2.4, "mean_absolute_difference_in_changes_between_members_as_percent_of_their_mean_size": 19.7}, "rev-vdW-DF2 against r²SCAN+rVV10": {"on_each_member's_sign": {"agree": 5, "disagree": 0}, "on_each_pair's_order": {"agree": 10, "disagree": 0}, "mean_difference": -0.144, "mean_absolute_difference_as_percent_of_the_mean_size": 3.9, "mean_absolute_difference_in_changes_between_members_as_percent_of_their_mean_size": 5.3}}}]}